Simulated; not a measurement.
{"material": "P6₃/mmc Ti(10-11) on F-43m ZnSe(110)", "family": "metals on semiconductors and insulators", "design": {"substrate": "ZnSe", "film": "Ti", "fit": 1}, "method": "One abrupt interface between two stoichiometric slabs in vacuum, at 0 K, with the film strained to the substrate. Indices are on the axes of each space group's standard setting. Each crystal was relaxed beforehand in r²SCAN+rVV10 in VASP. The learned potential PET-MAD ranked its faces and endings, and with D3 chose the arrangement, and but for magnetic metals and some other magnets set the film's thinning and inner displacements and each slab's far face, which DFT holds as they are. r²SCAN+rVV10 in our DFT code (PAW, 480 eV, dipole correction) relaxed up to 6 Å on each side of the interface, and the same atoms of each slab alone, for up to three pairs of endings. The values are those of the pair with the highest work of separation less the cost of its two cuts, which is the potential's less what the bare slabs gain in DFT. Band edges are those of the unstrained bulk crystals in HSE06, plus any spin–orbit shift from r²SCAN in VASP, lined up by the atoms' potentials in each slab's middle, and followed to the interface along any field there.", "check_against_measurements": {"summary": "The barriers were compared with published measurements on 249 pairs, whatever face was measured and with a pair's two barriers related by its measured gap, and were 0.45 eV off for electrons and 0.53 for holes (root mean square), with the largest misses on wide gaps. Their differences between two substrates under one metal beat predicting none, though for electrons only narrowly without the gaps of over 5 eV, but those between two metals on one substrate didn't: they were 0.44 eV off against 0.38, though 70% of those measured at 0.2 eV or more had the right sign. The works were compared with those of 62 pairs, mostly from liquid drops on ceramics or glass and then raised by 28% (the median by which the solid metals' calculated surface energies exceed their liquids' measured surface tensions), and were 0.76 J/m² too high on average, most of all on nitrides, SiC and diamond, and their differences were worse than predicting none (1.04 against 0.54 J/m²). The dipole is unchecked. Where two metals' barriers were calculated to differ by 0.65 eV or more, the measured difference was typically a third of that, so a ranking of metals is the calculation's, and may not hold in real contacts. The 25 electron barriers that were calculated at 0.6 eV or less, with 1.5 eV or more for holes, were 0.5 eV too low on average. About a fifth of the library was added after this comparison: most of its magnets, ordered alloys and semimetals, every crystal of over 24 atoms, and those with Pr, Nd or a noble gas. Eleven electron barriers with those metals, seven of them Cr's, were then 0.77 eV off, or 0.43 without Cr on BN, which was 2.2 eV too low. Three more were stopped unfinished.", "properties": {"electron barrier": {"bar": "missed, with an error in a change of substrate of 0.63 eV, against a bar of 0.40 and 1.31 for predicting no change", "least_change_taken_as_resolved": "0.65 eV"}, "hole barrier": {"bar": "missed, with an error in a change of substrate of 0.80 eV, against a bar of 0.40 and 1.71 for predicting no change", "least_change_taken_as_resolved": "0.8 eV"}}, "failed": {"a barrier's change between two metals on one substrate": "an error of 0.44 eV, against a bar of 0.40 and 0.38 for predicting no change", "work of separation": "an error in a change of 1.04 J/m², against a bar of 0.45 and 0.54 for predicting no change"}}, "known_limit": "Against measurements of liquid metals on crystals with a gap, this method's works of separation did worse than predicting no change. They are those of ideal, clean faces, and can be many times the measured ones, above all on diamond, SiC and nitrides. Our DFT code often warns that a k-mesh, which is shifted off Γ, lacks the crystal's symmetry. For 107 bulk crystals with that warning, the HSE06 gaps were within 0.1 eV of VASP's. Its effect on the slabs is untested.", "warnings": ["Nothing tests how far the two crystals would react in time, or whether this interface could be grown. Other faces, endings or oxygen contents can give very different values."], "caution": "Some of these results are doubtful; see the notes after them.", "substrate": {"formula": "ZnSe", "space_group": "F-43m", "lattice_lengths_A": [5.645, 5.645, 5.645], "face": "(110)", "cells_in_the_ending": 1, "outer_planes_before_relaxing": "ZnSe, ZnSe at 2.0 Å", "on_the_relaxed_bare_face": "each element's outermost atom lies at a depth of 0.0 Å for Se and 0.6 Å for Zn", "hse06_gap_eV": 2.34, "r2scan_rvv10_gap_without_spin_orbit_coupling_eV": 1.87, "spin_orbit_coupling_included": true, "bare_ionisation_energy_eV": 6.18, "bare_electron_affinity_eV": 3.84}, "film": {"formula": "Ti", "space_group": "P6_3/mmc", "lattice_lengths_A": [2.93, 2.93, 4.638], "face": "(10-11)", "cells_in_the_ending": 1, "outer_planes_before_relaxing": "Ti, Ti at 0.4 Å, Ti at 2.2 Å, Ti at 2.6 Å", "note": "The lattice lengths are the unstrained crystal's, and the bare levels the strained film's.", "bare_work_function_eV": 4.19}, "fit": "6 cells of Ti(10-11) on 4 of ZnSe(110), with [1-10-1] along [1-1-2], in 90.1 Å² and 152 atoms; the film is strained by +0.7% and −3.7% in the plane and +1.9% along its normal", "values": {"electron_barrier_eV": 0.33, "hole_barrier_eV": 2.01, "work_of_separation_J_per_m2": 2.37, "shortest_distance_across_A": 2.46, "interface_dipole_eV": 0.03}, "standard_errors": {}, "definitions": {"electron_barrier_eV": "The substrate's conduction edge less the Fermi level.", "hole_barrier_eV": "The Fermi level less the substrate's valence edge.", "work_of_separation_J_per_m2": "The energy to part the interface into two relaxed slabs, with the film still strained.", "shortest_distance_across_A": "The shortest distance between an atom of the substrate and one of the film.", "interface_dipole_eV": "How far joining raises the film's levels against the substrate's, from where a common vacuum level puts them."}, "search": ["the learned potential PET-MAD, with D3's dispersion, relaxed 32 placings, and has a work of separation of 2.51 J/m² for this one", "ZnSe ends, before relaxing and in one cell of its face, in ZnSe, ZnSe at 2.0 Å", "Ti ends, before relaxing and in one cell of its face, in Ti, Ti at 0.4 Å, Ti at 2.2 Å, Ti at 2.6 Å"], "other_endings": [], "bonding": "shortest distance across 2.46 Å (Ti–Se, the film's atom first); contacts within 1.17 times their covalent radii and 0.7 Å of both atoms' shortest: Ti–Se 15.5 per nm² at 2.46–2.89 Å, Ti–Zn 16.6 per nm² at 2.60–3.22 Å", "structure": {"cell_A": [[3.991, 5.645, 0.0], [-11.974, 5.645, 0.0], [0.0, 0.0, 44.8]], "symbols": "Zn Se Zn Se Zn Se Zn Se Zn Se Zn Se Zn Se Zn Se Zn Se Zn Se Zn Se Zn Se Zn Se Zn Se Zn Se Zn Se Zn Se Zn Se Zn Se Zn Se Zn Se Zn Se Zn Se Zn Se Zn Se Zn Se Zn Se Zn Se Zn Se Zn Se Zn Se Zn Se Zn Se Zn Se Zn Se Zn Se Zn Se Zn Se Zn Se Zn Se Ti Ti Ti Ti Ti Ti Ti Ti Ti Ti Ti Ti Ti Ti Ti Ti Ti Ti Ti Ti Ti Ti Ti Ti Ti Ti Ti Ti Ti Ti Ti Ti Ti Ti Ti Ti Ti Ti Ti Ti Ti Ti Ti Ti Ti Ti Ti Ti Ti Ti Ti Ti Ti Ti Ti Ti Ti Ti Ti Ti Ti Ti Ti Ti Ti Ti Ti Ti Ti Ti Ti Ti", "substrate_atoms": 80, "positions_from_the_learned_potential_A": [[-5.99, 8.88, 7.22], [-7.99, 4.36, 6.58], [-7.98, 5.63, 8.65], [-5.99, 7.05, 8.75], [-5.99, 8.48, 10.75], [-7.98, 9.9, 10.71], [-7.98, 5.64, 12.72], [-5.99, 7.06, 12.72], [-5.99, 8.47, 14.72], [-7.98, 9.88, 14.72], [-7.98, 5.64, 16.71], [-5.99, 7.06, 16.71], [-5.99, 8.47, 18.71], [-7.98, 9.88, 18.71], [-7.93, 5.72, 20.61], [-5.95, 7.1, 20.76], [-5.99, 8.68, 22.61], [-8.07, 9.95, 22.59], [-7.46, 4.97, 24.86], [-6.0, 8.18, 25.0], [-5.99, 3.24, 7.22], [-3.99, 4.36, 6.58], [-3.99, 5.63, 8.65], [-2.0, 7.05, 8.75], [-5.99, 2.83, 10.75], [-7.98, 4.25, 10.71], [-3.99, 5.64, 12.72], [-2.0, 7.06, 12.72], [-2.0, 8.47, 14.72], [-7.98, 4.23, 14.72], [-3.99, 5.64, 16.71], [-2.0, 7.06, 16.71], [-5.99, 2.82, 18.71], [-7.98, 4.23, 18.71], [-4.01, 5.63, 20.69], [-2.0, 7.0, 20.73], [-2.09, 8.38, 22.7], [-7.92, 4.31, 22.57], [-4.39, 4.99, 24.86], [-2.53, 7.44, 25.07], [1.99, 3.24, 7.22], [-7.99, 10.0, 6.58], [-7.98, 11.28, 8.65], [-9.98, 7.05, 8.75], [2.0, 2.83, 10.75], [0.0, 4.25, 10.71], [0.0, 0.0, 12.72], [-9.98, 7.06, 12.72], [2.0, 2.82, 14.72], [0.0, 4.23, 14.72], [0.0, 0.0, 16.71], [-9.98, 7.06, 16.71], [2.0, 2.82, 18.71], [0.0, 4.23, 18.71], [-0.05, 0.05, 20.62], [-9.98, 7.02, 20.7], [-9.92, 8.36, 22.68], [0.08, 4.2, 22.6], [3.17, 4.66, 24.89], [-9.76, 7.11, 24.92], [-2.0, 3.24, 7.22], [-0.0, 4.36, 6.58], [0.0, 5.63, 8.65], [-2.0, 1.41, 8.75], [-1.99, 2.83, 10.75], [-3.99, 4.25, 10.71], [0.0, 5.64, 12.72], [-2.0, 1.41, 12.72], [-2.0, 2.82, 14.72], [-3.99, 4.23, 14.72], [0.0, 5.64, 16.71], [-2.0, 1.41, 16.71], [-2.0, 2.82, 18.71], [-3.99, 4.23, 18.71], [0.04, 5.67, 20.65], [-2.0, 1.46, 20.75], [-1.95, 2.86, 22.73], [-4.04, 4.13, 22.65], [0.4, 5.23, 24.76], [-1.56, 2.08, 25.1], [-3.58, 2.92, 38.22], [-6.24, 3.71, 37.86], [-3.51, 7.41, 36.14], [-4.83, 2.59, 35.73], [-6.69, 3.52, 33.82], [-4.04, 4.32, 33.49], [-1.22, 8.08, 31.56], [-3.9, 8.85, 31.29], [-4.38, 4.16, 29.27], [-2.4, 7.76, 29.05], [-4.24, 8.64, 26.92], [-5.6, 3.7, 26.81], [-9.57, 5.74, 38.22], [-0.25, 0.89, 37.86], [2.48, 4.59, 36.14], [-10.82, 5.41, 35.73], [-0.7, 0.7, 33.82], [-10.02, 7.14, 33.49], [-7.2, 10.9, 31.56], [2.09, 6.02, 31.27], [-10.39, 6.98, 29.14], [-8.4, 10.58, 29.0], [1.71, 5.82, 26.96], [0.34, 1.03, 26.6], [-4.25, 5.74, 38.22], [-6.9, 6.53, 37.86], [-8.16, 4.59, 36.14], [-5.5, 5.41, 35.73], [-7.36, 6.34, 33.82], [-4.7, 7.14, 33.49], [-5.87, 5.26, 31.56], [-8.56, 6.04, 31.23], [-5.06, 7.01, 29.24], [-7.06, 4.89, 29.0], [-8.91, 5.83, 27.03], [-6.26, 6.45, 26.78], [1.74, 2.92, 38.22], [-0.91, 3.71, 37.86], [-2.18, 1.77, 36.14], [0.49, 2.59, 35.73], [-1.37, 3.52, 33.82], [1.29, 4.32, 33.49], [0.11, 2.44, 31.56], [-2.57, 3.21, 31.28], [0.95, 4.2, 29.27], [-1.08, 2.11, 29.01], [-2.96, 3.03, 27.03], [-0.3, 3.74, 26.87], [-4.92, 8.56, 38.22], [-7.57, 9.36, 37.86], [-8.83, 7.41, 36.14], [-6.16, 8.24, 35.73], [-8.02, 9.17, 33.82], [-5.37, 9.96, 33.49], [-6.54, 8.08, 31.56], [-9.22, 8.84, 31.23], [-5.69, 9.78, 29.27], [-7.74, 7.74, 28.9], [-9.6, 8.71, 26.99], [-6.99, 9.54, 26.86], [1.07, 5.74, 38.22], [-1.58, 6.53, 37.86], [-2.84, 4.59, 36.14], [-0.17, 5.41, 35.73], [-2.03, 6.34, 33.82], [0.62, 7.14, 33.49], [-0.55, 5.26, 31.56], [-3.24, 6.04, 31.25], [0.3, 6.98, 29.29], [-1.73, 4.9, 28.98], [-3.56, 5.86, 27.16], [-0.93, 6.58, 26.86]], "relaxed_positions_A": [[-5.99, 8.88, 7.22], [-7.99, 4.36, 6.58], [-7.98, 5.63, 8.65], [-5.99, 7.05, 8.75], [-5.99, 8.48, 10.75], [-7.98, 9.9, 10.71], [-7.98, 5.64, 12.72], [-5.99, 7.06, 12.72], [-5.99, 8.47, 14.72], [-7.98, 9.88, 14.72], [-7.98, 5.64, 16.71], [-5.99, 7.06, 16.71], [-5.99, 8.47, 18.71], [-7.98, 9.88, 18.71], [-7.94, 5.72, 20.63], [-5.96, 7.12, 20.76], [-6.0, 8.71, 22.63], [-8.08, 9.95, 22.62], [-7.44, 4.94, 24.9], [-6.05, 8.14, 25.01], [-5.99, 3.24, 7.22], [-3.99, 4.36, 6.58], [-3.99, 5.63, 8.65], [-2.0, 7.05, 8.75], [-5.99, 2.83, 10.75], [-7.98, 4.25, 10.71], [-3.99, 5.64, 12.72], [-2.0, 7.06, 12.72], [-2.0, 8.47, 14.72], [-7.98, 4.23, 14.72], [-3.99, 5.64, 16.71], [-2.0, 7.06, 16.71], [-5.99, 2.82, 18.71], [-7.98, 4.23, 18.71], [-4.03, 5.63, 20.71], [-2.01, 7.0, 20.71], [-2.1, 8.37, 22.72], [-7.93, 4.32, 22.6], [-4.4, 4.96, 24.87], [-2.54, 7.5, 25.07], [1.99, 3.24, 7.22], [-7.99, 10.0, 6.58], [-7.98, 11.28, 8.65], [-9.98, 7.05, 8.75], [2.0, 2.83, 10.75], [0.0, 4.25, 10.71], [0.0, 0.0, 12.72], [-9.98, 7.06, 12.72], [2.0, 2.82, 14.72], [0.0, 4.23, 14.72], [0.0, 0.0, 16.71], [-9.98, 7.06, 16.71], [2.0, 2.82, 18.71], [0.0, 4.23, 18.71], [-0.06, 0.05, 20.65], [-9.99, 7.02, 20.67], [-9.93, 8.34, 22.69], [0.07, 4.2, 22.6], [3.11, 4.72, 24.9], [-9.73, 7.11, 24.89], [-2.0, 3.24, 7.22], [-0.0, 4.36, 6.58], [0.0, 5.63, 8.65], [-2.0, 1.41, 8.75], [-1.99, 2.83, 10.75], [-3.99, 4.25, 10.71], [0.0, 5.64, 12.72], [-2.0, 1.41, 12.72], [-2.0, 2.82, 14.72], [-3.99, 4.23, 14.72], [0.0, 5.64, 16.71], [-2.0, 1.41, 16.71], [-2.0, 2.82, 18.71], [-3.99, 4.23, 18.71], [0.02, 5.67, 20.67], [-2.02, 1.47, 20.74], [-1.96, 2.86, 22.76], [-4.04, 4.13, 22.65], [0.45, 5.21, 24.75], [-1.55, 2.08, 25.09], [-3.56, 2.86, 38.23], [-6.21, 3.65, 37.88], [-3.49, 7.35, 36.16], [-4.81, 2.53, 35.75], [-6.67, 3.46, 33.83], [-4.02, 4.26, 33.51], [-1.2, 8.02, 31.58], [-3.87, 8.81, 31.29], [-4.38, 4.09, 29.31], [-2.4, 7.75, 29.04], [-4.26, 8.6, 26.95], [-5.64, 3.77, 26.84], [-9.55, 5.68, 38.23], [-0.23, 0.83, 37.88], [2.5, 4.53, 36.16], [-10.8, 5.35, 35.75], [-0.68, 0.64, 33.83], [-10.0, 7.08, 33.51], [-7.18, 10.84, 31.58], [2.13, 6.0, 31.27], [-10.37, 6.94, 29.19], [-8.34, 10.58, 29.0], [1.74, 5.81, 26.95], [0.36, 1.14, 26.59], [-4.23, 5.68, 38.23], [-6.88, 6.48, 37.88], [-8.14, 4.53, 36.16], [-5.48, 5.35, 35.75], [-7.34, 6.29, 33.83], [-4.68, 7.08, 33.51], [-5.85, 5.2, 31.58], [-8.54, 6.0, 31.23], [-5.03, 6.94, 29.29], [-7.05, 4.89, 29.01], [-8.96, 5.75, 27.08], [-6.31, 6.48, 26.81], [1.76, 2.86, 38.23], [-0.89, 3.65, 37.88], [-2.16, 1.71, 36.16], [0.51, 2.53, 35.75], [-1.35, 3.46, 33.83], [1.31, 4.26, 33.51], [0.13, 2.38, 31.58], [-2.54, 3.17, 31.28], [0.99, 4.18, 29.29], [-1.03, 2.12, 29.02], [-2.98, 3.07, 27.05], [-0.33, 3.85, 26.9], [-4.89, 8.5, 38.23], [-7.55, 9.3, 37.88], [-8.81, 7.35, 36.16], [-6.14, 8.18, 35.75], [-8.0, 9.11, 33.83], [-5.35, 9.9, 33.51], [-6.52, 8.02, 31.58], [-9.19, 8.8, 31.24], [-5.67, 9.72, 29.29], [-7.71, 7.74, 28.95], [-9.62, 8.7, 27.0], [-7.03, 9.57, 26.84], [1.09, 5.68, 38.23], [-1.56, 6.48, 37.88], [-2.82, 4.53, 36.16], [-0.15, 5.35, 35.75], [-2.01, 6.29, 33.83], [0.64, 7.08, 33.51], [-0.53, 5.2, 31.58], [-3.21, 5.99, 31.25], [0.31, 6.94, 29.35], [-1.72, 4.9, 29.03], [-3.55, 5.8, 27.19], [-0.9, 6.67, 26.87]], "largest_force_eV_per_A": 0.068}, "notes_on_the_results": {"warnings": ["The joined cell has rearranged, moving an atom of Zn in ZnSe by 1.3 Å, and another search could end elsewhere.", "The crystals have begun to react or mix, and the values include that. These atoms have lost at least half of their shortest bonds to their own crystal, and are bonded to the other: 1 Se of ZnSe (from Zn to Ti) and 1 Zn of ZnSe (from Se to Ti)."]}, "run_times": ["structure search with the learned potential PET-MAD and D3 (152 atoms): 324 s on 16 vCPUs (AMD EPYC).", "r²SCAN+rVV10 potentials and edges of a bulk crystal in our DFT code (2 atoms): 5 s on 16 vCPUs (Intel Xeon).", "HSE06 band edges of a bulk crystal in our DFT code (2 atoms): 6 s on 16 vCPUs (AMD EPYC).", "r²SCAN+rVV10 relaxation of a slab in our DFT code, 3 runs (72 to 152 atoms): 82 to 1,300 s each on 16 vCPUs (AMD EPYC, Intel Xeon).", "r²SCAN+rVV10 single point of a slab in our DFT code (152 atoms): 298 s on 60 vCPUs (AMD EPYC).", "r²SCAN+rVV10 single point of a slab in our DFT code, 2 runs (72 to 80 atoms): 204 to 405 s each on 16 vCPUs (AMD EPYC, Intel Xeon)."]}